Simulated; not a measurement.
{"formula": "YIrSbO", "space_group": "P4/nmm", "property": "Bader charges", "method": {"name": "r²SCAN, with Bader's analysis of the density", "program": "our DFT code", "known_error": "In our tests on over 100 crystals, our DFT code's and VASP's mean charges of an element differed by 0.01 e in the median, and by about 0.3 e at most, in perchlorates, where our DFT code's match a calculation with all the electrons."}, "notes": ["A Bader charge is not an oxidation state: in a salt it's usually smaller, and in an alloy it also counts how the atoms share the space.", "Our own script averages the atoms' charges, and gives any maximum of the density on a bond between two like atoms of a non-metal or metalloid to those atoms.", "Electrons between the atoms, as in an electride, count as an atom's unless the density has a maximum there.", "The values leave out spin–orbit coupling."], "structure": {"origin_choice": 2, "cell": {"a": 4.107, "c": 8.704}, "sites": [["Y", "2c", 0.25, 0.25, 0.3844], ["Ir", "2a", 0.75, 0.25, 0], ["Sb", "2c", 0.25, 0.25, 0.8181], ["O", "2b", 0.75, 0.25, 0.5]], "relaxed_in": "r²SCAN", "starting_structure": "a guess, made by putting other elements into a known structure and scaling its cell"}, "values": {"mean_charges_e": {"Y": 2.12, "Ir": -0.74, "Sb": 0.08, "O": -1.45}, "mean_basin_volumes_Å3": {"Y": 14.1, "Ir": 21.4, "Sb": 24.6, "O": 13.4}}, "ground_state": {"method": "r²SCAN", "program": "our DFT code", "energy_above_hull_meV_per_atom": 154, "magnetic_order": "none"}, "run_times": {"this_property": ["Our DFT code, r²SCAN single point with Bader charges (8 atoms, 576 k-points): 23 s on 4 vCPUs (Intel Xeon)."]}}